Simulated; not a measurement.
{"property": "nucleation of a metal on a surface: a small cluster, flat against heaped", "metal": "Al", "atoms": 6, "substrate": "bare GaN(10-10)", "series": ["Al clusters on bare GaN(10-10), by the number of atoms", "Clusters of 6 atoms on bare GaN(10-10), by the metal", "Clusters of 6 Al atoms, by the substrate"], "slab": "The slab was cut from the bulk crystal, with 4 bilayers and a bare, relaxed back. The lowest 2 are held. Its cell has 96 atoms.", "method": "Plane-wave PAW DFT, with a dipole correction, a 2×2 k-mesh and 0.03 eV of Gaussian smearing, from which the energies are extrapolated to none. r²SCAN+rVV10 (cutoff 510 eV) chose the structures. PBEsol (510 eV) and rev-vdW-DF2 (510 eV) relaxed those again wherever they give a value, with no wider search. All are on r²SCAN+rVV10's lattice. HSE06+D3(BJ) (510 eV) gives single points on r²SCAN+rVV10's structures. In the DFT code each final energy had a search for lower electronic states with collinear spins, which doesn't try every magnetic order. There is no spin–orbit, zero-point or thermal term, and no vibrations were calculated. The free atom is in each method's lowest state, which needn't be the real atom's.", "search": "The learned potentials PET-MAD-S v1.6.0 and PET-OMat-S v1.0.0 (with D3) and a third one relaxed 590 random, grown and altered starts, and any that split or came within 4.3 Å of its periodic image was dropped. r²SCAN+rVV10 at 450 eV on a 1×1 k-mesh shifted off Γ began to relax 18 of their low structures, and went on with 5, of which 3 had the full settings. A potential also chose some of the relaxations' steps, but every structure here ends on DFT's own forces (at most 0.06 eV/Å, or 0.08 in the other relaxed methods).", "definitions": "A cluster is heaped if an atom sits on top of others, or stands over 1.2 Å above one and clearly further from the slab, so an upright one counts. Any other is called flat, and can be tilted, puckered or even three-dimensional. Either may be a saddle. One under which a bond of the slab has parted counts apart, as reacted. Reactions, alloying and defects weren't searched for. But for their difference, the energies are of the lower of flat and heaped, and a positive binding is a gain.", "known_errors": "This method missed our own marks against measurements. In r²SCAN+rVV10, dimers' binding on metals had a median error of 47% (0.09 eV; always guessing the measured median gives 34%), too strong in 6 of 14, with the right sign in 10 of 11 changes over 0.1 eV. Lone atoms' binding, nearly all on metals, had a median error of 26% (0.53 eV; always guessing the measured median gives 15%), too strong in 21 of 26, with the right sign in 48 of 62 changes over 0.1 eV. Whether the flat cluster of six is the lower gave the observed wetting in 50 of 59 pairs, and wrongly said 'wets' in 9 and 'does not wet' in 0, while guessing that metals alone are wetted gets 50. No nitride, silica or passivated face was among these. A search of twice the effort from another seed, on 25 random pairs of this sort, ended over 0.1 eV lower for 8 of 129 structures and as much higher for 1 (by at most 1.2 eV, or 11% of that one's binding against free atoms). It found 6 forms that the first hadn't, and missed 3. With a denser mesh (and a metal one layer thicker) or a wider sheet, the binding per atom of 12 clusters of four against free atoms moved by at most 0.09 eV (2%). Heaped less flat moved by at most 0.11 eV (10% of its mean size), but for one case whose new search missed the lowest heap, by 2.0 eV.", "doubts": ["Some of these results are doubtful; see the notes after them."], "note": "Its flat form's atoms differ in height by 0.9 Å, so that form isn't a level layer.", "energies_eV": {"heaped less flat, for the whole cluster (positive if flat is lower)": {"r²SCAN+rVV10": 0.84, "PBEsol": 0.85, "rev-vdW-DF2": 0.94, "HSE06+D3(BJ)": 0.78}, "binding per atom, against lone adatoms": {"r²SCAN+rVV10": 0.66, "PBEsol": 0.78, "rev-vdW-DF2": 0.62, "HSE06+D3(BJ)": 0.71}, "binding of the last atom, against a lone adatom": {"r²SCAN+rVV10": 0.73, "PBEsol": 0.95, "rev-vdW-DF2": 0.59}, "energy per atom over the bulk metal": {"r²SCAN+rVV10": -0.01, "PBEsol": 0.07, "rev-vdW-DF2": -0.17}, "binding per atom, against free atoms": {"r²SCAN+rVV10": 3.75, "PBEsol": 3.74, "rev-vdW-DF2": 3.51, "HSE06+D3(BJ)": 3.75}, "binding against two clusters, of 4 and 2 atoms": {"r²SCAN+rVV10": 0.98, "PBEsol": 1.15, "rev-vdW-DF2": 0.95, "HSE06+D3(BJ)": 1.1}, "binding against two clusters, of 3 and 3 atoms": {"r²SCAN+rVV10": 1.42, "PBEsol": 1.56, "rev-vdW-DF2": 1.41}}, "agreement_on_the_sign": {"heaped less flat, for the whole cluster (positive if flat is lower)": "all 4 methods agree", "binding per atom, against lone adatoms": "all 4 methods agree"}, "structures_in_r²SCAN+rVV10": {"surface_cell_ang": [[10.85, 0.0], [-4.94, 9.09]], "flat": {"shape": "three-dimensional", "raised_atoms": 0, "distances_between_neighbours_ang": [2.63, 2.63, 2.64, 2.65, 2.72, 3.28], "each_atom's_nearest_in_the_slab_ang": ["N 1.92", "N 1.94, N 2.06", "Ga 2.69, Ga 2.70", "N 1.89", "N 1.90", "N 1.91"], "heights_over_the_clean_slab's_highest_atom_but_H_ang": [1.71, 1.4, 2.26, 1.69, 1.58, 1.58], "largest_move_of_a_slab_atom_but_H_ang": 0.56, "atoms'_Hirshfeld_moments_muB": [0.0, 0.0, 0.0, 0.0, 0.0, 0.0], "moment_of_the_cell_muB": 0.0, "highest_filled_and_lowest_empty_level_on_the_mesh_from_the_vacuum_eV": [-4.42, -3.45], "binding_within_the_cluster_lifted_off_and_frozen_eV": 8.67, "binding_of_that_frozen_cluster_to_the_slab_eV": 13.84, "distance_to_its_periodic_image_ang": 5.2, "atoms_from_its_middle_ang": ["Al -0.92 -1.81 0.00", "Al -1.49 3.04 -0.30", "Al -0.37 0.72 0.56", "Al 1.99 -0.31 -0.01", "Al 4.14 1.21 -0.13", "Al -3.35 -2.84 -0.12"], "nearest_slab_atoms_ang": ["N 2.34 -1.14 -1.67", "N 5.15 0.45 -1.55", "N -3.23 -4.09 -1.55", "N -0.40 -2.58 -1.67", "N -0.20 3.36 -1.71", "N -2.76 2.06 -1.60", "Ga -4.82 -1.32 -1.46", "Ga 3.63 3.28 -1.46", "Ga -1.81 3.25 -2.81", "Ga 0.81 1.67 -1.66", "Ga -1.91 0.25 -1.61", "Ga 3.46 0.19 -2.60", "Ga -2.16 -2.79 -2.61", "N 2.54 1.95 -2.55", "N -3.08 -1.06 -2.54", "Ga 0.68 -1.27 -2.66", "Ga -4.98 -4.34 -2.46", "Ga 6.32 1.77 -2.43", "Ga 3.24 -2.95 -1.46", "N -0.27 0.40 -2.72", "N -2.73 4.97 -2.71"]}, "heaped": {"shape": "three-dimensional", "raised_atoms": 1, "distances_between_neighbours_ang": [2.45, 2.47, 2.51, 2.8, 2.9, 2.94, 3.05], "each_atom's_nearest_in_the_slab_ang": ["Ga 2.60, Ga 2.88", "N 1.93, N 1.96", "Ga 3.17, N 3.33", "N 1.92", "N 1.92", "N 1.94"], "heights_over_the_clean_slab's_highest_atom_but_H_ang": [2.36, 1.33, 3.2, 1.61, 1.8, 1.57], "largest_move_of_a_slab_atom_but_H_ang": 0.56, "atoms'_Hirshfeld_moments_muB": [0.0, 0.0, 0.0, 0.0, 0.0, 0.0], "moment_of_the_cell_muB": 0.0, "highest_filled_and_lowest_empty_level_on_the_mesh_from_the_vacuum_eV": [-4.56, -3.64], "binding_within_the_cluster_lifted_off_and_frozen_eV": 9.37, "binding_of_that_frozen_cluster_to_the_slab_eV": 12.31, "distance_to_its_periodic_image_ang": 4.7, "atoms_from_its_middle_ang": ["Al 0.91 -1.29 0.38", "Al 2.34 -3.08 -0.65", "Al 1.39 0.97 1.22", "Al 0.68 2.72 -0.37", "Al -1.28 0.52 -0.18", "Al -4.04 0.16 -0.41"], "nearest_slab_atoms_ang": ["N 1.42 1.95 -1.96", "N -1.28 0.36 -2.09", "N 3.80 -2.77 -1.87", "N -4.11 -1.11 -1.87", "N 1.31 -4.14 -1.93", "Ga 2.26 -2.81 -3.11", "Ga -0.07 4.66 -1.79", "Ga -5.71 1.68 -1.69", "Ga -0.33 -1.37 -1.90", "Ga -2.97 0.18 -2.95", "Ga 2.26 0.16 -1.71", "Ga -0.19 1.68 -2.97", "N -3.95 1.86 -2.87", "Ga 2.64 3.21 -2.79", "N 1.31 -1.15 -2.96", "Ga 2.07 -5.81 -2.32", "N -1.11 3.39 -2.97", "Ga -5.92 -1.35 -2.69"]}}, "states_in_HSE06+D3(BJ)": {"flat": {"moment_of_the_cell_muB": 0.0, "highest_filled_and_lowest_empty_level_on_the_mesh_from_the_vacuum_eV": [-4.49, -3.23]}, "heaped": {"moment_of_the_cell_muB": 0.0, "highest_filled_and_lowest_empty_level_on_the_mesh_from_the_vacuum_eV": [-4.67, -3.34]}, "clean slab": {"band_edges_from_the_vacuum_on_a_2x2_mesh_through_Gamma_eV": [-6.27, -3.46]}, "D3's_part_of_heaped_less_flat_which_can_jump_with_coordination_eV": 0.13}, "lone_adatom": {"binding_against_the_free_atom_eV": {"r²SCAN+rVV10": 3.09, "PBEsol": 2.95, "rev-vdW-DF2": 2.9, "HSE06+D3(BJ)": 3.04}, "in_r²SCAN+rVV10": {"each_atom's_nearest_in_the_slab_ang": ["N 1.90"], "heights_over_the_clean_slab's_highest_atom_but_H_ang": [1.66], "largest_move_of_a_slab_atom_but_H_ang": 0.45, "bader_charge_e": 0.93, "atoms'_Hirshfeld_moments_muB": [0.6], "moment_of_the_cell_muB": 1.0, "highest_filled_and_lowest_empty_level_on_the_mesh_from_the_vacuum_eV": [-4.51, -3.88]}}, "free_atom's_unpaired_electrons": {"r²SCAN+rVV10": 1.0, "PBEsol": 1.0, "rev-vdW-DF2": 1.0, "HSE06+D3(BJ)": 1.0}, "bulk_metal_cohesive_energy_eV": {"r²SCAN+rVV10": 3.74, "PBEsol": 3.81, "rev-vdW-DF2": 3.35}, "clean_slab_in_r²SCAN+rVV10": {"band_edges_from_the_vacuum_on_a_2x2_mesh_through_Gamma_eV": [-5.87, -3.91]}, "other_runs": "Those of the lone adatom, the clean slab and the other references are in this pair's record of two atoms, and each smaller cluster's in its own.", "notes_on_the_results": {"doubts": ["The lone adatom is only metastable. A separate search found one that stretches or opens a bond of the surface, and is more strongly bound by 1.69 eV in r²SCAN+rVV10 (35% of its binding).", "With 6 Al a learned potential gave a lower structure that came too near its periodic image, such as an endless chain, so a larger cell may hold a lower and longer shape."]}, "run_times": ["relaxations with a learned potential, and not DFT, 5 runs (102 atoms): 1 to 9 s each on one shared H100.", "search for a cluster's structures on the learned potential PET-MAD-S v1.6.0 (102 atoms): 986 s on 8 vCPUs (AMD EPYC).", "search for a cluster's structures on the learned potential PET-OMat-S v1.0.0 (102 atoms): 579 s on 8 vCPUs (AMD EPYC).", "r²SCAN+rVV10 points of a first look at a cluster, in the DFT code, 8 runs (102 atoms): 140 to 239 s each on 8 vCPUs (AMD EPYC 9755).", "r²SCAN+rVV10 points of a first look at a cluster (first steps chosen on PET-MAD-S v1.6.0, corrected to them), in the DFT code, 6 runs (102 atoms): 192 to 405 s each on 8 vCPUs (AMD EPYC 9755).", "r²SCAN+rVV10 points of a first look at a cluster (first steps chosen on PET-OMat-S v1.0.0, corrected to them), in the DFT code, 4 runs (102 atoms): 160 to 235 s each on 8 vCPUs (AMD EPYC 9755).", "r²SCAN+rVV10 points that relax a cluster (first steps chosen on PET-MAD-S v1.6.0, corrected to them), in the DFT code, 3 runs (102 atoms): 145 to 866 s each on 8 vCPUs (AMD EPYC 9755, Intel Xeon).", "r²SCAN+rVV10 points that relax a cluster, in the DFT code, 2 runs (102 atoms): 36 to 46 s each on 8 vCPUs (AMD EPYC 9755).", "r²SCAN+rVV10 points that relax a cluster, with the search for lower states (first steps chosen on PET-MAD-S v1.6.0, corrected to them), in the DFT code, 2 runs (102 atoms): 222 to 414 s each on 16 vCPUs (AMD EPYC, Intel Xeon 6975P-C).", "r²SCAN+rVV10 points that relax a cluster, with the search for lower states, in the DFT code (102 atoms): 283 s on 16 vCPUs (Intel Xeon).", "PBEsol points that relax a cluster, with the search for lower states (first steps chosen on PET-MAD-S v1.6.0, corrected to them), in the DFT code (102 atoms): 257 s on 16 vCPUs (AMD EPYC 9755).", "rev-vdW-DF2 points that relax a cluster, with the search for lower states (first steps chosen on PET-MAD-S v1.6.0, corrected to them), in the DFT code (102 atoms): 329 s on 16 vCPUs (Intel Xeon).", "HSE06+D3(BJ) single point of a cluster on its slab, with the search for lower states, in the DFT code, 2 runs (102 atoms): 2,111 to 2,545 s each on 32 vCPUs (AMD EPYC 9755).", "r²SCAN+rVV10 single points of a cluster lifted off its slab, with the search for lower states, in the DFT code, 2 runs (6 atoms): 172 to 808 s each on 8 vCPUs (AMD EPYC 9755, Intel Xeon).", "PBEsol points that relax a cluster, with the search for lower states, in the DFT code (102 atoms): 228 s on 16 vCPUs (Intel Xeon).", "rev-vdW-DF2 points that relax a cluster, with the search for lower states, in the DFT code (102 atoms): 146 s on 16 vCPUs (AMD EPYC)."]}